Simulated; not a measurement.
{"material": "Pm-3m SrTiO₃(110) on P2/c GdTaO₄(001)", "family": "junctions of semiconductors and insulators", "design": {"substrate": "GdTaO4", "film": "SrTiO3", "fit": 1}, "method": "One abrupt interface between two stoichiometric slabs in vacuum, at 0 K, with the film strained to the substrate. Indices are on the axes of each space group's standard setting. Each crystal was relaxed beforehand in r²SCAN+rVV10 in VASP. The learned potential PET-MAD ranked its faces and endings, and with D3 chose the arrangement, and but for magnetic metals and some other magnets set the film's thinning and inner displacements and each slab's far face, which DFT holds as they are. r²SCAN+rVV10 in our DFT code (PAW, 480 eV, dipole correction) relaxed up to 6 Å on each side of the interface, and the same atoms of each slab alone, for up to three pairs of endings. The values are those of the pair with the highest work of separation less the cost of its two cuts, which is the potential's less what the bare slabs gain in DFT. Band edges are those of the unstrained bulk crystals in HSE06, plus any spin–orbit shift from r²SCAN in VASP, lined up by the atoms' potentials in each slab's middle, and followed to the interface along any field there.", "check_against_measurements": {"summary": "The valence offsets were compared with published measurements on 103 pairs, whatever face was measured, and the conduction offsets on 40, many of them derived from measured gaps. They were 0.91 and 0.93 eV off (root mean square). Half of the valence offsets were within 0.38 eV, but 19 missed by over 1 eV, and the worst by 3.9 eV. Sorted afterwards, those with a face that is said to be made neutral by a partly filled plane, or with a warning of a field, did no better than predicting no change, and those with a gap of over 6 eV were about 1.2 eV off. The work and the dipole are unchecked. About a fifth of the library was added after this comparison: most of its magnets, ordered alloys and semimetals, every crystal of over 24 atoms, and those with Pr, Nd or a noble gas.", "properties": {"valence offset": {"bar": "missed, with a mean error in a change of 0.92 eV, against a bar of 0.35 and 1.76 for predicting no change", "least_change_taken_as_resolved": "0.95 eV"}, "conduction offset": {"bar": "missed, with a mean error in a change of 0.70 eV, against a bar of 0.35 and 1.42 for predicting no change", "least_change_taken_as_resolved": "0.95 eV"}}}, "known_limit": "Where our DFT code holds a lanthanide's 4f shell in the core, it uses pslibrary's PAW files with an added f projector. That projector was set by agreement with VASP, so a repeat in VASP isn't wholly independent.", "warnings": ["The 4f electrons of Gd are held in the core, as for a trivalent atom, by pslibrary's PAW files with an added f projector that was set by agreement with VASP.", "Nothing tests how far the two crystals would react in time, or whether this interface could be grown. Other faces, endings or oxygen contents can give very different values."], "caution": "Some of these results are doubtful; see the notes after them.", "substrate": {"formula": "GdTaO4", "space_group": "P2/c", "lattice_lengths_A": [5.141, 5.462, 5.326], "face": "(001)", "cells_in_the_ending": 1, "outer_planes_before_relaxing": "O, O at 0.5 Å, GdTa at 1.3 Å, O at 2.1 Å (the cut goes through a plane of O₂, and leaves it partly filled, with O)", "on_the_relaxed_bare_face": "each element's outermost atom lies at a depth of 0.0 Å for O, 1.1 Å for Gd and 1.1 Å for Ta", "hse06_gap_eV": 5.6, "r2scan_rvv10_gap_without_spin_orbit_coupling_eV": 4.54, "spin_orbit_coupling_included": true, "bare_ionisation_energy_eV": 8.46, "bare_electron_affinity_eV": 2.85}, "film": {"formula": "SrTiO3", "space_group": "Pm-3m", "lattice_lengths_A": [3.902, 3.902, 3.902], "face": "(110)", "cells_in_the_ending": 1, "outer_planes_before_relaxing": "O, SrTiO at 1.4 Å, O₂ at 2.8 Å (the cut goes through a plane of O₂, and leaves it partly filled, with O)", "on_the_relaxed_bare_face": "each element's outermost atom lies at a depth of 0.0 Å for O, 1.0 Å for Ti and 1.1 Å for Sr", "note": "The lattice lengths are the unstrained crystal's, and the bare levels the strained film's.", "hse06_gap_eV": 3.34, "r2scan_rvv10_gap_without_spin_orbit_coupling_eV": 2.27, "spin_orbit_coupling_included": true, "bare_ionisation_energy_eV": 7.27, "bare_electron_affinity_eV": 3.93}, "fit": "4 cells of SrTiO₃(110) on 3 of GdTaO₄(001), with [1-10] along [010], in 84.2 Å² and 266 atoms; the film is strained by −1.0% and −1.2% in the plane and +0.8% along its normal", "values": {"valence_offset_eV": 0.74, "conduction_offset_eV": -1.53, "work_of_separation_J_per_m2": 1.67, "shortest_distance_across_A": 2.06, "interface_dipole_eV": -0.45, "alignment": "straddling (type I), with the lower conduction edge in SrTiO₃ and the higher valence edge in SrTiO₃"}, "standard_errors": {}, "definitions": {"valence_offset_eV": "The film's valence edge less the substrate's.", "conduction_offset_eV": "The film's conduction edge less the substrate's.", "work_of_separation_J_per_m2": "The energy to part the interface into two relaxed slabs, with the film still strained.", "shortest_distance_across_A": "The shortest distance between an atom of the substrate and one of the film.", "interface_dipole_eV": "How far joining raises the film's levels against the substrate's, from where a common vacuum level puts them."}, "search": ["the learned potential PET-MAD, with D3's dispersion, relaxed 32 placings, and has a work of separation of 1.74 J/m² for this one", "GdTaO₄ ends, before relaxing and in one cell of its face, in O, O at 0.5 Å, GdTa at 1.3 Å, O at 2.1 Å (the cut goes through a plane of O₂, and leaves it partly filled, with O)", "SrTiO₃ ends, before relaxing and in one cell of its face, in O, SrTiO at 1.4 Å, O₂ at 2.8 Å (the cut goes through a plane of O₂, and leaves it partly filled, with O)", "the potential has no spin, and was given Y in place of Gd"], "other_endings": [], "bonding": "shortest distance across 2.06 Å (Ti–O, the film's atom first); contacts within 1.17 times their covalent radii and 0.7 Å of both atoms' shortest: Ti–O 4.7 per nm² at 2.06–2.23 Å, O–Gd 7.1 per nm² at 2.22–2.90 Å, Sr–O 4.7 per nm² at 2.34–2.67 Å, O–Ta 1.2 per nm² at 2.36 Å", "structure": {"cell_A": [[0.0, 5.462, 0.0], [-15.423, 0.0, 0.0], [0.0, 0.0, 51.2]], "symbols": "O O Gd Ta O O O O Gd Ta O O O O Gd Ta O O O O Gd Ta O O O O Gd Ta O O O O Gd Ta O O O O Gd Ta O O O O Gd Ta O O O O Gd Ta O O O O Gd Ta O O O O Gd Ta O O O O Gd Ta O O O O Gd Ta O O O O Gd Ta O O O O Gd Ta O O O O Gd Ta O O O O Gd Ta O O O O Gd Ta O O O O Gd Ta O O O O Gd Ta O O O O Gd Ta O O O Sr Ti O O O Sr Ti O O O Sr Ti O O O Sr Ti O O O Sr Ti O O O Sr Ti O O O Sr Ti O O O Sr Ti O O O Sr Ti O O O Sr Ti O O O Sr Ti O O O Sr Ti O O O Sr Ti O O O Sr Ti O O O Sr Ti O O O Sr Ti O O O Sr Ti O O O Sr Ti O O O Sr Ti O O O Sr Ti O O O Sr Ti O O O Sr Ti O O O Sr Ti O O O Sr Ti O O O Sr Ti O O O Sr Ti O O O Sr Ti O O O Sr Ti O O", "substrate_atoms": 126, "positions_from_the_learned_potential_A": [[-10.03, 2.74, 6.83], [-6.91, 5.14, 7.01], [-8.4, 1.29, 7.93], [-5.8, 3.94, 7.87], [-9.62, 5.08, 8.62], [-7.12, 2.97, 8.96], [-9.79, 2.45, 9.43], [-7.19, 0.41, 9.69], [-8.59, 4.16, 10.51], [-6.0, 1.62, 10.52], [-9.99, 0.4, 11.32], [-7.35, 2.41, 11.73], [-10.11, 3.02, 11.94], [-7.5, 5.01, 12.36], [-8.89, 1.28, 13.14], [-6.32, 3.79, 13.14], [-10.28, 5.01, 13.92], [-7.65, 3.07, 14.42], [-5.29, 2.39, 14.51], [-7.81, 0.46, 15.0], [-9.2, 4.18, 15.79], [-6.63, 1.68, 15.79], [-5.45, 0.46, 16.57], [-7.96, 2.39, 17.06], [-5.6, 3.07, 17.15], [-8.12, 5.01, 17.65], [-9.51, 1.28, 18.43], [-6.94, 3.79, 18.43], [-5.76, 5.01, 19.21], [-8.26, 3.04, 19.7], [-5.89, 2.36, 19.81], [-8.4, 0.42, 20.31], [-9.78, 4.13, 21.02], [-7.14, 1.58, 21.08], [-6.0, 0.44, 21.97], [-8.57, 2.29, 22.31], [-6.22, 3.0, 22.47], [-8.55, 4.99, 23.03], [-10.07, 1.1, 23.65], [-7.71, 3.48, 23.72], [-6.45, 3.5, 25.15], [-9.15, 2.9, 24.82], [-4.89, 2.74, 6.83], [-1.77, 5.14, 7.01], [-3.26, 1.29, 7.93], [-0.66, 3.94, 7.87], [-4.47, 5.08, 8.62], [-1.98, 2.97, 8.96], [-4.65, 2.45, 9.43], [-2.05, 0.41, 9.69], [-3.45, 4.16, 10.51], [-0.86, 1.62, 10.52], [-4.85, 0.4, 11.32], [-2.21, 2.41, 11.73], [-4.97, 3.02, 11.94], [-2.36, 5.01, 12.36], [-3.75, 1.28, 13.14], [-1.18, 3.79, 13.14], [-5.14, 5.01, 13.92], [-2.51, 3.07, 14.42], [-0.15, 2.39, 14.51], [-2.67, 0.46, 15.0], [-4.06, 4.18, 15.79], [-1.49, 1.68, 15.79], [-0.31, 0.46, 16.57], [-2.82, 2.39, 17.06], [-0.46, 3.07, 17.15], [-2.98, 5.01, 17.65], [-4.37, 1.28, 18.43], [-1.8, 3.79, 18.43], [-0.62, 5.01, 19.21], [-3.14, 3.08, 19.67], [-0.76, 2.38, 19.84], [-3.29, 0.5, 20.26], [-4.68, 4.21, 21.09], [-2.13, 1.7, 21.09], [-1.08, 0.39, 21.99], [-3.4, 2.61, 22.23], [-0.97, 3.07, 22.5], [-3.63, 5.19, 22.82], [-4.61, 1.46, 23.74], [-2.09, 4.32, 23.54], [-0.62, 4.99, 24.4], [-2.79, 3.33, 24.94], [-15.17, 2.74, 6.83], [-12.05, 5.14, 7.01], [-13.54, 1.29, 7.93], [-10.94, 3.94, 7.87], [-14.76, 5.08, 8.62], [-12.26, 2.97, 8.96], [-14.93, 2.45, 9.43], [-12.33, 0.41, 9.69], [-13.73, 4.16, 10.51], [-11.14, 1.62, 10.52], [-15.13, 0.4, 11.32], [-12.49, 2.41, 11.73], [-15.25, 3.02, 11.94], [-12.64, 5.01, 12.36], [-14.03, 1.28, 13.14], [-11.46, 3.79, 13.14], [-15.42, 5.01, 13.92], [-12.79, 3.07, 14.42], [-10.44, 2.39, 14.51], [-12.95, 0.46, 15.0], [-14.34, 4.18, 15.79], [-11.77, 1.68, 15.79], [-10.59, 0.46, 16.57], [-13.1, 2.39, 17.06], [-10.74, 3.07, 17.15], [-13.26, 5.01, 17.65], [-14.65, 1.28, 18.43], [-12.08, 3.79, 18.43], [-10.9, 5.01, 19.21], [-13.4, 3.04, 19.68], [-11.03, 2.38, 19.82], [-13.56, 0.44, 20.2], [-14.97, 4.19, 21.0], [-12.37, 1.61, 21.04], [-11.18, 0.34, 21.78], [-13.73, 2.48, 22.2], [-11.31, 2.91, 22.48], [-13.83, 5.2, 22.68], [-15.07, 1.4, 23.79], [-12.71, 3.94, 23.46], [-11.47, 4.95, 24.31], [-13.65, 3.15, 24.86], [-6.03, 0.4, 44.37], [-4.1, 4.73, 43.27], [-6.03, 1.81, 43.35], [-4.1, 2.25, 43.5], [-6.03, 3.59, 42.01], [-6.03, 0.88, 41.79], [-4.11, 2.05, 40.49], [-6.03, 4.75, 40.54], [-4.11, 4.83, 40.53], [-6.03, 0.72, 39.14], [-6.03, 3.45, 39.14], [-4.11, 4.81, 37.75], [-6.03, 2.08, 37.75], [-4.11, 2.08, 37.75], [-6.03, 3.45, 36.36], [-6.03, 0.72, 36.36], [-4.11, 2.08, 34.97], [-6.03, 4.81, 34.97], [-4.11, 4.81, 34.97], [-6.03, 0.72, 33.58], [-6.03, 3.45, 33.58], [-4.11, 4.81, 32.18], [-6.03, 2.08, 32.18], [-4.11, 2.08, 32.18], [-6.03, 3.47, 30.82], [-6.01, 0.73, 30.83], [-4.07, 2.06, 29.38], [-6.0, 4.8, 29.44], [-4.07, 4.82, 29.41], [-5.98, 0.75, 28.09], [-6.05, 3.55, 28.06], [-4.18, 4.74, 26.66], [-6.05, 2.01, 26.67], [-4.2, 2.25, 26.79], [-5.98, 0.78, 25.32], [-9.89, 0.4, 44.37], [-7.96, 4.73, 43.27], [-9.89, 1.81, 43.35], [-7.96, 2.25, 43.5], [-9.89, 3.59, 42.01], [-9.89, 0.88, 41.79], [-7.96, 2.05, 40.49], [-9.89, 4.75, 40.54], [-7.96, 4.83, 40.53], [-9.89, 0.72, 39.14], [-9.89, 3.45, 39.14], [-7.96, 4.81, 37.75], [-9.89, 2.08, 37.75], [-7.96, 2.08, 37.75], [-9.89, 3.45, 36.36], [-9.89, 0.72, 36.36], [-7.96, 2.08, 34.97], [-9.89, 4.81, 34.97], [-7.96, 4.81, 34.97], [-9.89, 0.72, 33.58], [-9.89, 3.45, 33.58], [-7.96, 4.81, 32.18], [-9.89, 2.08, 32.18], [-7.96, 2.08, 32.18], [-9.9, 3.4, 30.74], [-9.92, 0.65, 30.91], [-7.92, 2.08, 29.51], [-9.89, 4.82, 29.43], [-7.97, 4.88, 29.46], [-9.97, 0.94, 28.28], [-9.87, 3.69, 27.89], [-7.87, 4.82, 26.83], [-9.75, 1.99, 26.74], [-7.93, 2.09, 27.03], [-9.68, 0.51, 25.72], [-13.74, 0.4, 44.37], [-11.82, 4.73, 43.27], [-13.74, 1.81, 43.35], [-11.82, 2.25, 43.5], [-13.74, 3.59, 42.01], [-13.75, 0.88, 41.79], [-11.82, 2.05, 40.49], [-13.74, 4.75, 40.54], [-11.82, 4.83, 40.53], [-13.75, 0.72, 39.14], [-13.75, 3.45, 39.14], [-11.82, 4.81, 37.75], [-13.75, 2.08, 37.75], [-11.82, 2.08, 37.75], [-13.75, 3.45, 36.36], [-13.75, 0.72, 36.36], [-11.82, 2.08, 34.97], [-13.75, 4.81, 34.97], [-11.82, 4.81, 34.97], [-13.75, 0.72, 33.58], [-13.75, 3.45, 33.58], [-11.82, 4.81, 32.18], [-13.75, 2.08, 32.18], [-11.82, 2.08, 32.18], [-13.78, 3.43, 30.75], [-13.73, 0.7, 30.83], [-11.85, 2.09, 29.46], [-13.76, 4.8, 29.4], [-11.85, 4.79, 29.41], [-13.76, 0.85, 28.08], [-13.83, 3.53, 27.89], [-11.77, 4.84, 26.71], [-13.6, 1.97, 26.55], [-11.75, 2.19, 26.59], [-13.74, 0.57, 25.46], [-2.18, 0.4, 44.37], [-0.25, 4.73, 43.27], [-2.18, 1.81, 43.35], [-0.25, 2.25, 43.5], [-2.18, 3.59, 42.01], [-2.18, 0.88, 41.79], [-0.25, 2.05, 40.49], [-2.18, 4.75, 40.54], [-0.25, 4.83, 40.53], [-2.18, 0.72, 39.14], [-2.18, 3.45, 39.14], [-0.25, 4.81, 37.75], [-2.18, 2.08, 37.75], [-0.25, 2.08, 37.75], [-2.18, 3.45, 36.36], [-2.18, 0.72, 36.36], [-0.25, 2.08, 34.97], [-2.18, 4.81, 34.97], [-0.25, 4.81, 34.97], [-2.18, 0.72, 33.58], [-2.18, 3.45, 33.58], [-0.25, 4.81, 32.18], [-2.18, 2.08, 32.18], [-0.25, 2.08, 32.18], [-2.15, 3.49, 30.79], [-2.17, 0.78, 30.75], [-0.28, 2.06, 29.41], [-2.17, 4.75, 29.34], [-0.25, 4.88, 29.42], [-2.17, 0.71, 27.85], [-2.1, 3.46, 27.97], [-0.2, 4.72, 26.69], [-2.29, 1.9, 26.39], [-0.43, 2.09, 26.08], [-2.84, 0.7, 25.1]], "relaxed_positions_A": [[-10.03, 2.74, 6.83], [-6.91, 5.14, 7.01], [-8.4, 1.29, 7.93], [-5.8, 3.94, 7.87], [-9.62, 5.08, 8.62], [-7.12, 2.97, 8.96], [-9.79, 2.45, 9.43], [-7.19, 0.41, 9.69], [-8.59, 4.16, 10.51], [-6.0, 1.62, 10.52], [-9.99, 0.4, 11.32], [-7.35, 2.41, 11.73], [-10.11, 3.02, 11.94], [-7.5, 5.01, 12.36], [-8.89, 1.28, 13.14], [-6.32, 3.79, 13.14], [-10.28, 5.01, 13.92], [-7.65, 3.07, 14.42], [-5.29, 2.39, 14.51], [-7.81, 0.46, 15.0], [-9.2, 4.18, 15.79], [-6.63, 1.68, 15.79], [-5.45, 0.46, 16.57], [-7.96, 2.39, 17.06], [-5.6, 3.07, 17.15], [-8.12, 5.01, 17.65], [-9.51, 1.28, 18.43], [-6.94, 3.79, 18.43], [-5.76, 5.01, 19.21], [-8.27, 3.07, 19.69], [-5.9, 2.37, 19.8], [-8.4, 0.44, 20.35], [-9.78, 4.14, 21.06], [-7.14, 1.62, 21.11], [-6.02, 0.47, 22.01], [-8.59, 2.33, 22.35], [-6.25, 3.05, 22.46], [-8.55, 5.02, 23.09], [-10.1, 1.12, 23.7], [-7.71, 3.5, 23.74], [-6.41, 3.39, 25.16], [-9.13, 2.9, 24.88], [-4.89, 2.74, 6.83], [-1.77, 5.14, 7.01], [-3.26, 1.29, 7.93], [-0.66, 3.94, 7.87], [-4.47, 5.08, 8.62], [-1.98, 2.97, 8.96], [-4.65, 2.45, 9.43], [-2.05, 0.41, 9.69], [-3.45, 4.16, 10.51], [-0.86, 1.62, 10.52], [-4.85, 0.4, 11.32], [-2.21, 2.41, 11.73], [-4.97, 3.02, 11.94], [-2.36, 5.01, 12.36], [-3.75, 1.28, 13.14], [-1.18, 3.79, 13.14], [-5.14, 5.01, 13.92], [-2.51, 3.07, 14.42], [-0.15, 2.39, 14.51], [-2.67, 0.46, 15.0], [-4.06, 4.18, 15.79], [-1.49, 1.68, 15.79], [-0.31, 0.46, 16.57], [-2.82, 2.39, 17.06], [-0.46, 3.07, 17.15], [-2.98, 5.01, 17.65], [-4.37, 1.28, 18.43], [-1.8, 3.79, 18.43], [-0.62, 5.01, 19.21], [-3.14, 3.08, 19.67], [-0.77, 2.39, 19.85], [-3.26, 0.48, 20.28], [-4.69, 4.24, 21.12], [-2.16, 1.73, 21.11], [-1.12, 0.43, 22.08], [-3.47, 2.58, 22.2], [-1.05, 3.12, 22.5], [-3.66, 5.21, 22.91], [-4.55, 1.55, 23.9], [-2.08, 4.38, 23.62], [-0.54, 4.92, 24.45], [-2.78, 3.24, 24.91], [-15.17, 2.74, 6.83], [-12.05, 5.14, 7.01], [-13.54, 1.29, 7.93], [-10.94, 3.94, 7.87], [-14.76, 5.08, 8.62], [-12.26, 2.97, 8.96], [-14.93, 2.45, 9.43], [-12.33, 0.41, 9.69], [-13.73, 4.16, 10.51], [-11.14, 1.62, 10.52], [-15.13, 0.4, 11.32], [-12.49, 2.41, 11.73], [-15.25, 3.02, 11.94], [-12.64, 5.01, 12.36], [-14.03, 1.28, 13.14], [-11.46, 3.79, 13.14], [-15.42, 5.01, 13.92], [-12.79, 3.07, 14.42], [-10.44, 2.39, 14.51], [-12.95, 0.46, 15.0], [-14.34, 4.18, 15.79], [-11.77, 1.68, 15.79], [-10.59, 0.46, 16.57], [-13.1, 2.39, 17.06], [-10.74, 3.07, 17.15], [-13.26, 5.01, 17.65], [-14.65, 1.28, 18.43], [-12.08, 3.79, 18.43], [-10.9, 5.01, 19.21], [-13.41, 3.06, 19.68], [-11.05, 2.39, 19.83], [-13.56, 0.46, 20.23], [-14.99, 4.21, 21.04], [-12.39, 1.65, 21.07], [-11.22, 0.36, 21.81], [-13.76, 2.51, 22.23], [-11.34, 2.93, 22.5], [-13.83, 5.24, 22.74], [-15.11, 1.42, 23.85], [-12.73, 3.96, 23.5], [-11.45, 4.9, 24.36], [-13.64, 3.13, 24.91], [-6.01, 0.36, 44.42], [-4.09, 4.69, 43.32], [-6.01, 1.77, 43.4], [-4.08, 2.21, 43.55], [-6.01, 3.55, 42.06], [-6.01, 0.83, 41.84], [-4.09, 2.01, 40.54], [-6.01, 4.71, 40.59], [-4.09, 4.79, 40.58], [-6.01, 0.68, 39.19], [-6.01, 3.41, 39.19], [-4.09, 4.77, 37.8], [-6.01, 2.04, 37.8], [-4.09, 2.04, 37.8], [-6.01, 3.41, 36.41], [-6.01, 0.68, 36.41], [-4.09, 2.04, 35.01], [-6.01, 4.77, 35.01], [-4.09, 4.77, 35.01], [-6.01, 0.68, 33.62], [-6.01, 3.41, 33.62], [-4.09, 4.77, 32.23], [-6.01, 2.04, 32.23], [-4.09, 2.04, 32.23], [-6.0, 3.43, 30.86], [-6.0, 0.69, 30.87], [-4.07, 2.02, 29.41], [-5.98, 4.75, 29.47], [-4.05, 4.8, 29.46], [-5.97, 0.71, 28.14], [-5.98, 3.49, 28.1], [-4.16, 4.68, 26.7], [-6.06, 1.95, 26.7], [-4.19, 2.16, 26.72], [-6.02, 0.67, 25.39], [-9.87, 0.36, 44.42], [-7.94, 4.69, 43.32], [-9.87, 1.77, 43.4], [-7.94, 2.21, 43.55], [-9.87, 3.55, 42.06], [-9.87, 0.83, 41.84], [-7.94, 2.01, 40.54], [-9.87, 4.71, 40.59], [-7.94, 4.79, 40.58], [-9.87, 0.68, 39.19], [-9.87, 3.41, 39.19], [-7.94, 4.77, 37.8], [-9.87, 2.04, 37.8], [-7.94, 2.04, 37.8], [-9.87, 3.41, 36.41], [-9.87, 0.68, 36.41], [-7.94, 2.04, 35.01], [-9.87, 4.77, 35.01], [-7.94, 4.77, 35.01], [-9.87, 0.68, 33.62], [-9.87, 3.41, 33.62], [-7.94, 4.77, 32.23], [-9.87, 2.04, 32.23], [-7.94, 2.04, 32.23], [-9.88, 3.36, 30.79], [-9.89, 0.61, 30.95], [-7.9, 2.03, 29.56], [-9.86, 4.77, 29.47], [-7.95, 4.81, 29.49], [-9.95, 0.91, 28.34], [-9.88, 3.66, 27.94], [-7.85, 4.75, 26.86], [-9.74, 1.95, 26.8], [-7.91, 2.09, 27.09], [-9.65, 0.47, 25.78], [-13.72, 0.36, 44.42], [-11.8, 4.69, 43.32], [-13.73, 1.77, 43.4], [-11.8, 2.21, 43.55], [-13.72, 3.55, 42.06], [-13.73, 0.83, 41.84], [-11.8, 2.01, 40.54], [-13.73, 4.71, 40.59], [-11.8, 4.79, 40.58], [-13.73, 0.68, 39.19], [-13.73, 3.41, 39.19], [-11.8, 4.77, 37.8], [-13.73, 2.04, 37.8], [-11.8, 2.04, 37.8], [-13.73, 3.41, 36.41], [-13.73, 0.68, 36.41], [-11.8, 2.04, 35.01], [-13.73, 4.77, 35.01], [-11.8, 4.77, 35.01], [-13.73, 0.68, 33.62], [-13.73, 3.41, 33.62], [-11.8, 4.77, 32.23], [-13.73, 2.04, 32.23], [-11.8, 2.04, 32.23], [-13.76, 3.39, 30.8], [-13.73, 0.66, 30.87], [-11.83, 2.06, 29.51], [-13.73, 4.76, 29.44], [-11.83, 4.77, 29.47], [-13.74, 0.82, 28.13], [-13.79, 3.5, 27.94], [-11.76, 4.8, 26.76], [-13.57, 1.95, 26.6], [-11.72, 2.16, 26.61], [-13.73, 0.54, 25.5], [-2.16, 0.36, 44.42], [-0.23, 4.69, 43.32], [-2.16, 1.77, 43.4], [-0.23, 2.21, 43.55], [-2.16, 3.55, 42.06], [-2.16, 0.83, 41.84], [-0.23, 2.01, 40.54], [-2.16, 4.71, 40.59], [-0.23, 4.79, 40.58], [-2.16, 0.68, 39.19], [-2.16, 3.41, 39.19], [-0.23, 4.77, 37.8], [-2.16, 2.04, 37.8], [-0.23, 2.04, 37.8], [-2.16, 3.41, 36.41], [-2.16, 0.68, 36.41], [-0.23, 2.04, 35.01], [-2.16, 4.77, 35.01], [-0.23, 4.77, 35.01], [-2.16, 0.68, 33.62], [-2.16, 3.41, 33.62], [-0.23, 4.77, 32.23], [-2.16, 2.04, 32.23], [-0.23, 2.04, 32.23], [-2.14, 3.43, 30.81], [-2.15, 0.73, 30.79], [-0.25, 2.02, 29.45], [-2.15, 4.71, 29.4], [-0.24, 4.83, 29.44], [-2.15, 0.69, 27.9], [-2.12, 3.43, 27.96], [-0.17, 4.7, 26.75], [-2.25, 1.88, 26.46], [-0.4, 2.06, 26.16], [-2.73, 0.61, 25.13]], "largest_force_eV_per_A": 0.022}, "notes_on_the_results": {"warnings": ["GdTaO₄'s bare levels, and so the dipole, are those of its partly filled plane, and may be far from a real surface's. So may the line-up, where the crystals hardly bond.", "SrTiO₃'s bare levels, and so the dipole, are those of its partly filled plane, and may be far from a real surface's. So may the line-up, where the crystals hardly bond.", "The joined cell has rearranged, moving an atom of O in GdTaO₄ by 1.7 Å, and another search could end elsewhere."]}, "run_times": ["structure search with the learned potential PET-MAD and D3 (266 atoms): 619 s on 16 vCPUs (AMD EPYC).", "r²SCAN+rVV10 potentials and edges of a bulk crystal in our DFT code (12 atoms): 5 s on 16 vCPUs (AMD EPYC).", "HSE06 band edges of a bulk crystal in our DFT code (12 atoms): 31 s on 16 vCPUs (AMD EPYC).", "r²SCAN+rVV10 potentials and edges of a bulk crystal in our DFT code (5 atoms): 4 s on 16 vCPUs (AMD EPYC).", "HSE06 band edges of a bulk crystal in our DFT code (5 atoms): 5 s on 16 vCPUs (Intel Xeon).", "r²SCAN+rVV10 relaxation of a slab in our DFT code, 4 runs (126 to 266 atoms): 578 to 8,869 s each on 16 vCPUs (AMD EPYC, Intel Xeon).", "r²SCAN+rVV10 single point of a slab in our DFT code, 2 runs (126 to 266 atoms): 343 to 1,207 s each on 16 vCPUs (AMD EPYC, Intel Xeon).", "r²SCAN+rVV10 relaxation of a slab in our DFT code (140 atoms): 88 s on 16 vCPUs (AMD EPYC).", "r²SCAN+rVV10 single point of a slab in our DFT code (140 atoms): 51 s on 16 vCPUs (AMD EPYC)."]}